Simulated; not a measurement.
{"reaction": "W(CH3O)2F4 + CH3OH → W(CH3O)3F3 + HF", "what": "Protolysis in the gas: the CH3O of CH3OH takes the place of F on W, and that leaves with its H.", "about": "One reaction of two uncharged molecules in the gas. The first is a precursor for atomic layer or chemical vapour deposition, a fragment of one or the product of its earlier exchanges, and the other a co-reactant, etchant, by-product or radical that it may meet. Such reactions run where doses overlap, and are only analogues of those on a surface. The reaction was listed by rule, so the same pair may react faster in another way, and its molecules may never have been made. Each is taken as a monomer, though some, such as BH3 and many of Al's, dimerise. Formulas show which atoms are joined, and no multiple bonds.", "method": {"program": "PySCF 2.15.1, in Gaussian basis sets with density fitting. Elements beyond Kr have scalar-relativistic core potentials, and lighter ones no relativity.", "search": "The learned potential OrbMol-v2 searched each molecule's shapes, conformers and spins. It sought the path from random guesses with the bonds half made, and by drawing the free molecules together, and followed each saddle down on both sides. Isomers of one complex are taken to interconvert freely.", "structures": "The lowest few forms of each molecule and the lowest path's saddles were relaxed in ωB97X-D3(BJ), in def2-TZVP with def2-SVP on C and H. So were that path's intermediates, and the reactants' complex and the deepest one where the potential binds them by over 34 kJ/mol, in one whole spin. That functional also gave the harmonic vibrations (by finite differences), the dipoles, the Mayer bond orders and the Hirshfeld charges, whose free atoms are spherical, spin-restricted Hartree–Fock ones.", "energies": "Single points on those structures in def2-TZVPD, with no counterpoise correction. ωB97M-V is the main method, and each molecule has the spin that is lowest in it. Open shells are unrestricted, and so is a singlet saddle, pair's complex or molecule with a partly filled d shell, where ωB97X-D3(BJ) finds that lower. Those states were tested for stability only in that functional, from which the others start. The d⁰ molecules of Cr, Ru and Os were tested too, unless a doubt says otherwise, but are taken as open shells only where all four functionals prefer that by 8 kJ/mol or more, since exact exchange favours it. Other singlet molecules are restricted and untested. r²SCAN has no exact exchange, and usually puts barriers too low. Spin–orbit coupling is left out, but for the levels of free O, OH and halogen atoms, which are from separate first-order PBE0 runs in our DFT code.", "thermal_terms": "Ideal gases at 1 bar, of rigid rotors with unscaled harmonic vibrations, each in one conformer. The entropy of modes under about 100 cm⁻¹ is damped by Grimme's formula. All the methods share these terms.", "rates": "Transition-state theory from the free reactants over each saddle, with Eckart's tunnelling. That is in series with their meeting, as hard spheres 5 Å across, and with the products' parting, by detailed balance with such a meeting (or for a single product, with its falling apart at kT/h). They're forward rates, in the limit of high pressure, with any complex in a steady state. An error of 10 kJ/mol changes one eightfold at 300 °C. The shared entropies' error can be tenfold too, and isn't in the spread."}, "known_errors": ["Against measurements on small molecules, ωB97M-V missed three of our five marks. Its reaction enthalpies are off by 7 kJ/mol on average (8%) in 27 cases with no transition metal, which passed, and by 20 (24%) in 14 with one, which missed. Its 16 rates of abstraction are off threefold on average, which passed. Its 12 other rates are off twentyfold, and their changes between like cases by 106%, which missed. The worst are its only two of transition metals: Ti(NMe2)4 with NH3 is ten million times too slow, for no known reason, and Fe(CO)4 with H2, which changes spin, 20,000 times too fast. Its 20 activation energies are off by 7 kJ/mol (42%), which missed. In that order CCSD(T), which lacks that Ti case, is off by 6%, 16%, elevenfold, eightfold and 21%. Four more cases have no calculated rate. Nearly all the rates are of silanes and germanes, and none is of Mo, W, Ru, Rh or Ir, nor of an exchange between centres, a silylation, an addition to an oxo or a transfer of O.", "In 47 random cases with a rate, most of them small, a separate search from other random starts gave one over ten times higher in 1 (2%), by 300,000 times, and over ten times lower in 2.", "DFT refines only the potential's lowest saddle for a stage, unless that fails. "], "molecules": {"W(CH3O)2F4": {"spin": "singlet", "reacting_bonds": ["W–F 1.89 Å, order 0.95"], "charges_e": ["W +0.91"], "dipole_D": 2.52, "symmetry_number": 2}, "CH3OH": {"spin": "singlet", "reacting_bonds": ["H–O 0.96 Å, order 0.98"], "dipole_D": 1.78, "symmetry_number": 1}, "W(CH3O)3F3": {"spin": "singlet", "reacting_bonds": ["W–O 1.85 Å, order 1.21"], "charges_e": ["W +0.88"], "dipole_D": 3.92, "symmetry_number": 3}, "HF": {"spin": "singlet", "reacting_bonds": ["H–F 0.93 Å, order 0.97"], "dipole_D": 1.9, "symmetry_number": 1}}, "reaction_enthalpy_at_298_K_kJ_mol": {"ωB97M-V": 7.8, "PW6B95-D3(BJ)": 3.6, "PBE0-D3(BJ)": 4.8, "r²SCAN-D4": 11.4, "range": "7.8 kJ/mol, of values near zero", "signs": "agree"}, "of_which_zero_point_kJ_mol": -6.4, "reaction_entropy_at_298_K_J_mol_K": -13.8, "ωB97M-V_reaction_free_energy_at_1_bar_kJ_mol": {"100 °C": 13.5, "200 °C": 15.6, "300 °C": 17.7, "400 °C": 19.7}, "paths": [{"whole_spin": "singlet", "tries": 208, "path": "The lowest found. A lower one may exist.", "stages": [{"saddle_between": "the reactants' complex and the products' complex, by descents on the potential, whose saddle is like this one", "imaginary_mode_cm-1": "273i", "enthalpy_over_the_free_reactants_at_298_K_kJ_mol": {"ωB97M-V": 47.3, "PW6B95-D3(BJ)": 49.5, "PBE0-D3(BJ)": 49.3, "r²SCAN-D4": 38.2, "range": "11.3 kJ/mol, 25% of their mean size", "signs": "agree"}, "of_which_zero_point_kJ_mol": 0.6, "entropy_at_298_K_J_mol_K": -177.8, "parting": ["W–F 2.43 Å, order 0.32", "H–O 1.26 Å, order 0.38"], "forming": ["W–O 2.06 Å, order 0.74", "H–F 1.08 Å, order 0.60"], "charge_on_the_first_reactants_atoms_e": -0.04, "structure_Å": "W 0.00 0.00 0.00; C 0.96 -2.60 1.23; H 1.09 -3.01 0.22; H 1.95 -2.37 1.67; H 0.42 -3.31 1.87; O 0.20 -1.41 1.16; C 1.38 1.44 -2.29; H 2.31 1.87 -1.88; H 0.94 2.13 -3.02; H 1.59 0.47 -2.75; O 0.46 1.27 -1.23; F 2.42 -0.18 0.06; F -1.62 -0.50 -0.77; F -1.28 0.93 1.01; F 0.59 -1.24 -1.31; C 0.90 1.15 2.73; H -0.08 1.62 2.92; H 0.91 0.14 3.17; H 1.69 1.77 3.18; O 1.12 1.10 1.32; H 2.12 0.51 0.83"}], "lowest_complexes_found": [{"what": "the products' complex", "enthalpy_over_the_free_reactants_at_298_K_kJ_mol": {"ωB97M-V": -24.4, "PW6B95-D3(BJ)": -26.9, "PBE0-D3(BJ)": -27.0, "r²SCAN-D4": -23.0, "range": "4.0 kJ/mol, 16% of their mean size", "signs": "agree"}, "entropy_at_298_K_J_mol_K": -138.3, "parting": ["W–F 3.86 Å, order 0.03", "H–O 3.30 Å, order 0.00"], "forming": ["W–O 1.84 Å, order 1.25", "H–F 0.95 Å, order 0.91"], "charge_on_the_first_reactants_atoms_e": -0.11}]}], "rates": {"°C": [100, 200, 300, 400], "log10_rate_constant_cm3_per_molecule_and_s": {"ωB97M-V": [-22.3, -20.8, -19.8, -19.0], "PW6B95-D3(BJ)": [-22.7, -21.1, -20.0, -19.2], "PBE0-D3(BJ)": [-22.6, -21.0, -20.0, -19.2], "r²SCAN-D4": [-21.1, -19.8, -19.0, -18.3], "range": [1.6, 1.3, 1.0, 0.9]}, "ωB97M-V_log10_chance_per_collision": [-13.0, -11.5, -10.5, -9.8], "ωB97M-V_limited_at_300_°C_by": "a saddle", "ωB97M-V_tunnelling_factor_at_the_highest_saddle": [1.1, 1.0, 1.0, 1.0]}, "run_times": ["search over shapes, conformers and spins, with the learned potential OrbMol-v2, 4 runs (2 to 19 atoms): 12 to 130 s each on 4 vCPUs (AMD EPYC, Intel Xeon).", "ωB97X-D3(BJ) relaxations and vibrations, and single points in four functionals, in PySCF (15 atoms): 2,652 s on 8 vCPUs (AMD EPYC).", "ωB97X-D3(BJ) relaxations and vibrations, and single points in four functionals, in PySCF, 2 runs (2 to 6 atoms): 10 to 31 s each on 4 vCPUs (AMD EPYC).", "ωB97X-D3(BJ) relaxations and vibrations, and single points in four functionals, in PySCF (19 atoms): 3,163 s on 16 vCPUs (AMD EPYC).", "search for a reaction's path, with the learned potential OrbMol-v2, 2 runs (21 atoms): 506 to 682 s each on 16 vCPUs (AMD EPYC, Intel Xeon).", "ωB97X-D3(BJ) saddle search and vibrations, and single points in four functionals, in PySCF (21 atoms): 2,031 s on 16 vCPUs (AMD EPYC).", "ωB97X-D3(BJ) relaxation of a complex, its vibrations, and single points in four functionals, in PySCF (21 atoms): 2,566 s on 16 vCPUs (Intel Xeon)."]}